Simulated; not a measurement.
{"title": "F dissolved in θ-TaN, between its sites and at its vacancies", "series": ["F in conducting nitrides, at vacancies", "F in conducting nitrides, between the sites", "Light impurities in θ-TaN, at N vacancies", "Light impurities in θ-TaN, at Ta vacancies", "Light impurities in θ-TaN, between the sites"], "method": "Plane-wave PAW DFT in VASP 6.6.1, in a neutral periodic cell of the ideal crystal, of fixed size, with no spin–orbit coupling. The supercells have no spin, though PBEsol tested the guest's main structures for a moment. The learned potentials PET-OMat-S 1.0 and PET-MAD-S 1.6 proposed structures and shaped the optimiser's steps, and give none of the values. r²SCAN relaxed them with quicker settings: a coarse 2×2×2 k-mesh, a smearing of 0.2 eV, a cutoff of 400 eV, and softer PAW datasets, some with fewer semicore shells. Those also gave the guest's force constants, by central differences with the host held still. Its final energies are single points at 500 eV, with the recommended or harder datasets, on a 5×5×5 mesh in the coarse mesh's density (Harris's energy), extrapolated from a smearing of 0.1 eV to none. For those each structure was given any symmetry that it had within 0.1 Å, and stretched to those datasets' lattice, which was relaxed at 800 eV. r²SCAN+rVV10, PBEsol and RPBE gave single points at those structures on the coarse mesh, stretched to each one's own lattice (for r²SCAN+rVV10 only to first order, by the pressure), and take r²SCAN's correction for the mesh and its force constants. Each relaxed its own gases and elements.", "search": "Each potential relaxed the guest from starts all over the crystal and within 2.8 Å of each vacancy, and shook the lowest forms. Forms with a neighbour of another element in the vacancy, and the guest at that neighbour's site, were also sought. r²SCAN screened the unlike low ones by single points, and relaxed the likeliest. A lower form can be missed, and the guest meets no other defect or guest. Twenty random cases were searched again, harder and from another seed but with the same potentials. They gave no lower interstitial, and one trap that was 0.04 eV lower. ", "definitions": "A solution energy is that of putting one guest atom in the crystal, in the lowest form found, and is positive where that costs energy. It's static unless it has the zero-point energies, of the guest and the gas alone. At a vacancy the guest may take the empty site or lie beside it, and the removed atom joins its own pure element (N₂ gas; body-centred cubic Ta), so those energies are lower in a crystal that is poor in that element, and the sites are not for one equilibrium. A binding energy is that gained when an interstitial guest meets a vacancy that is already there. A solubility is the guests per host atom in equilibrium with 1 bar of each named gas, for an ideal gas and guests that don't meet. Above about −2 it only says how far the guest's activity must fall for the solution to be dilute, and any compound that the guest forms with the host would cap it. Values at a temperature count the guest's own harmonic vibrations and its equivalent places, but not the host's vibrations, expansion, melting or changes of phase, which can be worth a decade or two. A relaxation volume is the defect's swelling of the crystal at a fixed shape: the rise in the cell's pressure times its volume, over the bulk modulus for an even scaling of the perfect crystal. A free crystal's can differ much where the crystal is anisotropic or its atoms shift under pressure, and a small one even in sign. The strain energy is roughly what the even swelling would release, and hasn't been taken off.", "known_errors": "We found no sound measurement for this sort of guest and host, so these values are unchecked. In tests, a still finer mesh moved solution and binding energies by up to 0.07 eV (6%) in eight cases, harder datasets at 600 eV by up to 0.04 eV (1%) in six, and a self-consistent density moved five solution energies by up to 0.03 eV (1%). Seventeen metals' vacancies were within 3% of a second program's. The fine mesh's own correction can be 0.6 eV (20 to 60%), so the other methods, which borrow it, aren't wholly independent. The cell's size wasn't tested. Relaxation volumes come from the coarse mesh, and were up to 12% off for five interstitials, and probably about 20% for copper's vacancy, though one doubtful test gave 50%.", "host": {"name": "θ-TaN", "structure": "WC type", "space_group": "P-6m2 (187)", "r²SCAN lattice constants, Å": [2.94, 2.94, 2.888], "r²SCAN bulk modulus, under a uniform stretch with no relaxation, GPa": 361, "supercell": "128 sites, about 12 Å or more from their images", "formation energy, eV per atom": {"r²SCAN": -1.31, "r²SCAN+rVV10": -1.39, "PBEsol": -1.33, "RPBE": -0.95}, "r²SCAN mean Bader charges, e": {"Ta": 1.62, "N": -1.62}}, "forms": {"as an interstitial": {"solution energy, eV": {"from F₂ gas": {"static": {"r²SCAN": 0.87, "r²SCAN+rVV10": 0.81, "PBEsol": 1.27, "RPBE": 1.53}, "with zero-point energies": {"r²SCAN": 0.95, "r²SCAN+rVV10": 0.9, "PBEsol": 1.36, "RPBE": 1.62}}, "from HF, leaving H₂": {"static": {"r²SCAN": 3.69, "r²SCAN+rVV10": 3.63, "PBEsol": 4.07, "RPBE": 4.23}, "with zero-point energies": {"r²SCAN": 3.7, "r²SCAN+rVV10": 3.63, "PBEsol": 4.07, "RPBE": 4.24}}}, "agreement": "r²SCAN, r²SCAN+rVV10, PBEsol and RPBE put the static solution energy from F₂ gas from 0.81 to 1.53 eV, a spread of 83% of r²SCAN's value.", "log₁₀ of the solubility in this form": {"under F₂": {"100 °C": {"r²SCAN": -17.7, "r²SCAN+rVV10": -16.9, "PBEsol": -23.1, "RPBE": -26.7}, "400 °C": {"r²SCAN": -12.1, "r²SCAN+rVV10": -11.7, "PBEsol": -15.1, "RPBE": -17.1}, "800 °C": {"r²SCAN": -9.5, "r²SCAN+rVV10": -9.2, "PBEsol": -11.4, "RPBE": -12.7}}, "under HF and H₂": {"100 °C": {"r²SCAN": -55.1, "r²SCAN+rVV10": -54.3, "PBEsol": -60.2, "RPBE": -62.4}, "400 °C": {"r²SCAN": -33.0, "r²SCAN+rVV10": -32.6, "PBEsol": -35.9, "RPBE": -37.1}, "800 °C": {"r²SCAN": -22.7, "r²SCAN+rVV10": -22.4, "PBEsol": -24.5, "RPBE": -25.3}}}, "r²SCAN's lowest form": {"form": "The guest lies 1.7 Å from the nearest site, which is one of Ta.", "guest's nearest atoms' distances, Å": {"Ta": [1.91, 1.91, 1.91], "N": [2.32, 2.32, 2.32, 2.32, 2.32, 2.32]}, "guest's Bader charge, e": -0.72, "guest's Bader volume, Å³": 6.5, "quanta of the guest's vibrations, meV": [41, 97, 97], "relaxation volume, Å³": 9.8, "strain energy of the fixed cell, eV": 0.08, "atoms around the guest (x y z from it, Å)": "Ta -1.66 -0.96 0.00; Ta 0.00 1.91 0.00; Ta 1.66 -0.96 0.00; N 1.54 0.89 -1.49; N 1.54 0.89 1.49; N 0.00 -1.78 -1.49; N 0.00 -1.78 1.49; N -1.54 0.89 -1.49; N -1.54 0.89 1.49; Ta -1.47 -0.85 -2.89; Ta -1.47 -0.85 2.89; Ta 0.00 1.70 -2.89; Ta 0.00 1.70 2.89; Ta 1.47 -0.85 -2.89; Ta 1.47 -0.85 2.89; Ta 0.00 -3.41 0.00; Ta -2.95 1.71 0.00; Ta 2.95 1.71 0.00"}}, "at the N vacancy": {"lone vacancy's formation energy, eV": {"r²SCAN": 5.13, "r²SCAN+rVV10": 5.33, "PBEsol": 5.05, "RPBE": 4.19}, "solution energy, with the making of the vacancy, eV": {"from F₂ gas": {"static": {"r²SCAN": 2.71, "r²SCAN+rVV10": 2.79, "PBEsol": 3.01, "RPBE": 2.7}, "with zero-point energies": {"r²SCAN": 2.73, "r²SCAN+rVV10": 2.82, "PBEsol": 3.04, "RPBE": 2.73}}, "from HF, leaving H₂": {"static": {"r²SCAN": 5.53, "r²SCAN+rVV10": 5.61, "PBEsol": 5.81, "RPBE": 5.4}, "with zero-point energies": {"r²SCAN": 5.47, "r²SCAN+rVV10": 5.55, "PBEsol": 5.76, "RPBE": 5.35}}}, "binding energy, eV": {"static": {"r²SCAN": 3.29, "r²SCAN+rVV10": 3.35, "PBEsol": 3.3, "RPBE": 3.02}, "with zero-point energies": {"r²SCAN": 3.35, "r²SCAN+rVV10": 3.41, "PBEsol": 3.36, "RPBE": 3.08}}, "agreement": "r²SCAN, r²SCAN+rVV10, PBEsol and RPBE put the static binding energy from 3.02 to 3.35 eV, a spread of 10% of r²SCAN's value.", "log₁₀ of the vacancies per host atom that would trap half of the guests": {"100 °C": {"r²SCAN": -45.8, "r²SCAN+rVV10": -46.7, "PBEsol": -46.0, "RPBE": -42.1}, "400 °C": {"r²SCAN": -25.8, "r²SCAN+rVV10": -26.3, "PBEsol": -25.9, "RPBE": -23.8}, "800 °C": {"r²SCAN": -16.6, "r²SCAN+rVV10": -16.9, "PBEsol": -16.7, "RPBE": -15.3}}, "in r²SCAN": {"form": "The guest is on a site of N, 0.0 Å from its centre.", "guest's nearest atoms' distances, Å": {"Ta": [2.3, 2.3, 2.3, 2.3, 2.3, 2.3], "N": [2.89, 2.89, 2.92, 2.92, 2.92, 2.92, 2.92, 2.92]}, "guest's Bader charge, e": -0.83, "guest's Bader volume, Å³": 8.4, "quanta of the guest's vibrations, meV": [38, 39, 39], "relaxation volume, Å³": 3.0, "strain energy of the fixed cell, eV": 0.01, "atoms around the guest (x y z from it, Å)": "Ta 1.52 0.88 1.50; Ta 1.52 0.88 -1.50; Ta -1.52 0.88 1.50; Ta -1.52 0.88 -1.50; Ta 0.00 -1.75 1.50; Ta 0.00 -1.75 -1.50; N 0.00 0.00 -2.89; N 0.00 0.00 2.89; N 1.45 -2.53 0.00; N -1.47 2.52 0.00; N -1.45 -2.53 0.00; N -2.92 0.01 0.00; N 1.47 2.52 0.00; N 2.92 0.01 0.00"}}, "at the Ta vacancy": {"lone vacancy's formation energy, eV": {"r²SCAN": 3.66, "r²SCAN+rVV10": 3.87, "PBEsol": 3.71, "RPBE": 3.04}, "solution energy, with the making of the vacancy, eV": {"from F₂ gas": {"static": {"r²SCAN": 1.09, "r²SCAN+rVV10": 1.18, "PBEsol": 1.45, "RPBE": 1.16}, "with zero-point energies": {"r²SCAN": 1.15, "r²SCAN+rVV10": 1.24, "PBEsol": 1.51, "RPBE": 1.23}}, "from HF, leaving H₂": {"static": {"r²SCAN": 3.91, "r²SCAN+rVV10": 4.0, "PBEsol": 4.25, "RPBE": 3.86}, "with zero-point energies": {"r²SCAN": 3.89, "r²SCAN+rVV10": 3.98, "PBEsol": 4.23, "RPBE": 3.84}}}, "binding energy, eV": {"static": {"r²SCAN": 3.44, "r²SCAN+rVV10": 3.5, "PBEsol": 3.53, "RPBE": 3.41}, "with zero-point energies": {"r²SCAN": 3.46, "r²SCAN+rVV10": 3.52, "PBEsol": 3.56, "RPBE": 3.43}}, "agreement": "r²SCAN, r²SCAN+rVV10, PBEsol and RPBE put the static binding energy from 3.41 to 3.53 eV, a spread of 3% of r²SCAN's value.", "log₁₀ of the vacancies per host atom that would trap half of the guests": {"100 °C": {"r²SCAN": -47.6, "r²SCAN+rVV10": -48.4, "PBEsol": -48.9, "RPBE": -47.2}, "400 °C": {"r²SCAN": -26.8, "r²SCAN+rVV10": -27.3, "PBEsol": -27.5, "RPBE": -26.6}, "800 °C": {"r²SCAN": -17.2, "r²SCAN+rVV10": -17.5, "PBEsol": -17.6, "RPBE": -17.0}}, "in r²SCAN": {"form": "The guest lies 1.27 Å from the nearest site, which is one of Ta. Site with no atom of its own within 0.7 Å: Ta (1.3 Å from the guest).", "guest's nearest atoms' distances, Å": {"Ta": [1.98, 1.98], "N": [2.29, 2.29, 2.29, 2.29]}, "guest's Bader charge, e": -0.71, "guest's Bader volume, Å³": 8.6, "quanta of the guest's vibrations, meV": [47, 59, 81], "relaxation volume, Å³": 1.0, "strain energy of the fixed cell, eV": 0.0, "atoms around the guest (x y z from it, Å)": "Ta 1.54 -1.25 0.00; Ta -1.54 -1.25 0.00; N -1.65 0.38 -1.55; N -1.65 0.38 1.55; N 1.65 0.38 -1.55; N 1.65 0.38 1.55; N 0.00 -2.14 -1.46; N 0.00 -2.14 1.46; Ta 0.00 1.27 -2.77; Ta 0.00 1.27 2.77; Ta -2.93 1.23 0.00; Ta 2.93 1.23 0.00; N 0.00 3.06 -1.48; N 0.00 3.06 1.48; Ta 1.49 -1.27 -2.89; Ta 1.49 -1.27 2.89; Ta -1.49 -1.27 -2.89; Ta -1.49 -1.27 2.89"}}}, "run_times": ["a perfect crystal, relaxed in r²SCAN in VASP, 3 runs (1 to 2 atoms): 60 to 240 s each on 32 vCPUs (AMD EPYC, Intel Xeon).", "a perfect crystal, relaxed in PBEsol in VASP, 2 runs (1 to 2 atoms): 65 to 66 s each on 32 vCPUs (AMD EPYC, Intel Xeon).", "a perfect crystal, relaxed in RPBE in VASP, 2 runs (1 to 2 atoms): 53 to 106 s each on 32 vCPUs (AMD EPYC).", "a perfect crystal, relaxed in r²SCAN+rVV10 in VASP, 2 runs (1 to 2 atoms): 73 to 127 s each on 32 vCPUs (AMD EPYC).", "a reference gas, relaxed in r²SCAN in VASP, with its vibrations, 4 runs (2 atoms): 197 to 355 s each on 16 vCPUs (AMD EPYC, Intel Xeon).", "a reference gas, relaxed in PBEsol in VASP, with its vibrations, 4 runs (2 atoms): 131 to 195 s each on 16 vCPUs (AMD EPYC, Intel Xeon).", "a reference gas, relaxed in RPBE in VASP, with its vibrations, 4 runs (2 atoms): 90 to 185 s each on 16 vCPUs (AMD EPYC).", "a reference gas, relaxed in r²SCAN+rVV10 in VASP, with its vibrations, 4 runs (2 atoms): 550 to 1,448 s each on 16 vCPUs (AMD EPYC).", "single points in r²SCAN and r²SCAN+rVV10 in VASP, with Bader charges by critic2, and r²SCAN's levels on the fine mesh, 8 runs (127 to 129 atoms): 1,807 to 4,158 s each on 32 vCPUs (AMD EPYC, Intel Xeon).", "a PBEsol single point in VASP, on the coarse mesh, 8 runs (127 to 129 atoms): 561 to 1,010 s each on 16 vCPUs (AMD EPYC, Intel Xeon).", "a RPBE single point in VASP, on the coarse mesh, 8 runs (127 to 129 atoms): 676 to 1,712 s each on 16 vCPUs (AMD EPYC, Intel Xeon).", "a search for forms and paths with the learned potential PET-OMat-S 1.0, which only proposes structures (129 atoms): 542 s on 8 vCPUs (AMD EPYC).", "a search for forms and paths with the learned potential PET-MAD-S 1.6, which only proposes structures (129 atoms): 790 s on 8 vCPUs (AMD EPYC).", "the choice of the next runs, with any further paths from the learned potential PET-OMat-S 1.0, 5 runs: 2 to 24 s each on 4 vCPUs (AMD EPYC).", "a r²SCAN single point in VASP, to screen a proposed structure, 16 runs (127 to 129 atoms): 706 to 1,102 s each on 16 vCPUs (AMD EPYC, Intel Xeon).", "a r²SCAN relaxation in VASP, with the guest's force constants, 3 runs (128 to 129 atoms): 1,676 to 2,486 s each on 32 vCPUs (AMD EPYC, Intel Xeon).", "a r²SCAN search for a saddle in VASP, with the guest's force constants and a descent to its ends, 3 runs (129 atoms): 1,969 to 13,305 s each on 32 vCPUs (AMD EPYC, Intel Xeon).", "PBEsol single points in VASP, with and without spin, 4 runs (128 to 129 atoms): 1,301 to 1,995 s each on 16 vCPUs (AMD EPYC, Intel Xeon).", "a search for single sites' forms with the learned potential PET-MAD-S 1.6, which only proposes structures, 2 runs (127 atoms): 613 to 728 s each on 4 vCPUs (AMD EPYC).", "a search for single sites' forms with the learned potential PET-OMat-S 1.0, which only proposes structures, 2 runs (127 atoms): 407 to 592 s each on 4 vCPUs (AMD EPYC).", "a r²SCAN relaxation in VASP, 2 runs (127 atoms): 755 to 1,007 s each on 32 vCPUs (AMD EPYC, Intel Xeon).", "a search for the guest's forms at a vacancy with the learned potential PET-OMat-S 1.0, which only proposes structures, 4 runs (128 atoms): 148 to 201 s each on 8 vCPUs (AMD EPYC).", "a search for the guest's forms at a vacancy with the learned potential PET-MAD-S 1.6, which only proposes structures, 2 runs (128 atoms): 175 to 312 s each on 8 vCPUs (AMD EPYC, Intel Xeon)."]}